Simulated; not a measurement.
{"material": "Pm-3m YZn(111) on R-3m SmSI(0001)", "family": "metals on semiconductors and insulators", "design": {"substrate": "SmSI", "film": "YZn", "fit": 1}, "method": "One abrupt interface between two stoichiometric slabs in vacuum, at 0 K, with the film strained to the substrate. Indices are on the axes of each space group's standard setting. Each crystal was relaxed beforehand in r²SCAN+rVV10 in VASP. The learned potential PET-MAD ranked its faces and endings, and with D3 chose the arrangement, and but for magnetic metals and some other magnets set the film's thinning and inner displacements and each slab's far face, which DFT holds as they are. r²SCAN+rVV10 in our DFT code (PAW, 480 eV, dipole correction) relaxed up to 6 Å on each side of the interface, and the same atoms of each slab alone, for up to three pairs of endings. The values are those of the pair with the highest work of separation less the cost of its two cuts, which is the potential's less what the bare slabs gain in DFT. Band edges are those of the unstrained bulk crystals in HSE06, plus any spin–orbit shift from r²SCAN in VASP, lined up by the atoms' potentials in each slab's middle, and followed to the interface along any field there.", "check_against_measurements": {"summary": "The barriers were compared with published measurements on 249 pairs, whatever face was measured and with a pair's two barriers related by its measured gap, and were 0.45 eV off for electrons and 0.53 for holes (root mean square), with the largest misses on wide gaps. Their differences between two substrates under one metal beat predicting none, though for electrons only narrowly without the gaps of over 5 eV, but those between two metals on one substrate didn't: they were 0.44 eV off against 0.38, though 70% of those measured at 0.2 eV or more had the right sign. The works were compared with those of 62 pairs, mostly from liquid drops on ceramics or glass and then raised by 28% (the median by which the solid metals' calculated surface energies exceed their liquids' measured surface tensions), and were 0.76 J/m² too high on average, most of all on nitrides, SiC and diamond, and their differences were worse than predicting none (1.04 against 0.54 J/m²). The dipole is unchecked. Where two metals' barriers were calculated to differ by 0.65 eV or more, the measured difference was typically a third of that, so a ranking of metals is the calculation's, and may not hold in real contacts. The 25 electron barriers that were calculated at 0.6 eV or less, with 1.5 eV or more for holes, were 0.5 eV too low on average. About a fifth of the library was added after this comparison: most of its magnets, ordered alloys and semimetals, every crystal of over 24 atoms, and those with Pr, Nd or a noble gas. Eleven electron barriers with those metals, seven of them Cr's, were then 0.77 eV off, or 0.43 without Cr on BN, which was 2.2 eV too low. Three more were stopped unfinished.", "properties": {"electron barrier": {"bar": "missed, with an error in a change of substrate of 0.63 eV, against a bar of 0.40 and 1.31 for predicting no change", "least_change_taken_as_resolved": "0.65 eV"}, "hole barrier": {"bar": "missed, with an error in a change of substrate of 0.80 eV, against a bar of 0.40 and 1.71 for predicting no change", "least_change_taken_as_resolved": "0.8 eV"}}, "failed": {"a barrier's change between two metals on one substrate": "an error of 0.44 eV, against a bar of 0.40 and 0.38 for predicting no change", "work of separation": "an error in a change of 1.04 J/m², against a bar of 0.45 and 0.54 for predicting no change"}}, "known_limit": "Against measurements of liquid metals on crystals with a gap, this method's works of separation did worse than predicting no change. They are those of ideal, clean faces, and can be many times the measured ones, above all on diamond, SiC and nitrides. Where our DFT code holds a lanthanide's 4f shell in the core, it uses pslibrary's PAW files with an added f projector. That projector was set by agreement with VASP, so a repeat in VASP isn't wholly independent.", "warnings": ["The 4f electrons of Sm are held in the core, as for a trivalent atom, by pslibrary's PAW files with an added f projector that was set by agreement with VASP.", "Nothing tests how far the two crystals would react in time, or whether this interface could be grown. Other faces, endings or oxygen contents can give very different values."], "caution": "Some of these results are doubtful; see the notes after them.", "substrate": {"formula": "SmSI", "space_group": "R-3m", "lattice_lengths_A": [4.557, 4.557, 32.732], "face": "(0001)", "cells_in_the_ending": 1, "outer_planes_before_relaxing": "I, Sm at 2.0 Å, S at 2.8 Å", "on_the_relaxed_bare_face": "each element's outermost atom lies at a depth of 0.0 Å for I, 2.0 Å for Sm and 2.8 Å for S", "hse06_gap_eV": 3.18, "r2scan_rvv10_gap_without_spin_orbit_coupling_eV": 2.68, "spin_orbit_coupling_included": true, "bare_ionisation_energy_eV": 6.58, "bare_electron_affinity_eV": 3.41}, "film": {"formula": "YZn", "space_group": "Pm-3m", "lattice_lengths_A": [3.553, 3.553, 3.553], "face": "(111)", "cells_in_the_ending": 1, "outer_planes_before_relaxing": "Y, Zn at 1.0 Å, Y at 2.1 Å", "on_the_relaxed_bare_face": "each element's outermost atom lies at a depth of 0.0 Å for Y and 0.8 Å for Zn", "note": "The lattice lengths are the unstrained crystal's, and the bare levels the strained film's.", "bare_work_function_eV": 2.76}, "fit": "3 cells of YZn(111) on 4 of SmSI(0001), with [11-2] along [1-210], in 71.9 Å² and 84 atoms; the film is strained by +4.7% and +4.7% in the plane and −2.4% along its normal", "values": {"electron_barrier_eV": 0.33, "hole_barrier_eV": 2.85, "work_of_separation_J_per_m2": 0.46, "shortest_distance_across_A": 3.12, "interface_dipole_eV": -0.98}, "standard_errors": {"electron_barrier_eV": 0.2, "hole_barrier_eV": 0.2, "interface_dipole_eV": 0.2}, "definitions": {"electron_barrier_eV": "The substrate's conduction edge less the Fermi level.", "hole_barrier_eV": "The Fermi level less the substrate's valence edge.", "work_of_separation_J_per_m2": "The energy to part the interface into two relaxed slabs, with the film still strained.", "shortest_distance_across_A": "The shortest distance between an atom of the substrate and one of the film.", "interface_dipole_eV": "How far joining raises the film's levels against the substrate's, from where a common vacuum level puts them.", "standard_errors": "Rough allowances for tied endings, a field in a slab, charge in r²SCAN's bands or a semimetal's gap on the k-mesh. They aren't statistical, and leave out the method's own error."}, "search": ["the learned potential PET-MAD, with D3's dispersion, relaxed 32 placings of 2 pairs of endings, and has a work of separation of 0.62 J/m² for this one", "SmSI ends, before relaxing and in one cell of its face, in I, Sm at 2.0 Å, S at 2.8 Å", "YZn ends, before relaxing and in one cell of its face, in Y, Zn at 1.0 Å, Y at 2.1 Å", "the potential has no spin, and was given Y in place of Sm"], "other_endings": ["in the same DFT with YZn ending in Zn, Y at 1.0 Å, Zn at 2.1 Å, which ranks 0.08 J/m² behind: electron barrier 0.34 eV, hole barrier 2.83 eV, dipole −0.16 eV and work of separation 0.38 J/m², with a bare work function of 3.59 eV for YZn and Zn–I nearest across (its joined cell's furthest atom, of Zn, moved 0.42 Å; less sure, for charge in r²SCAN's own bands)"], "bonding": "shortest distance across 3.12 Å (Y–I, the film's atom first); contacts within 1.17 times their covalent radii and 0.7 Å of both atoms' shortest: Y–I 5.6 per nm² at 3.12–3.50 Å", "structure": {"cell_A": [[9.113, 0.0, 0.0], [-4.557, 7.892, 0.0], [0.0, 0.0, 44.8]], "symbols": "I Sm S S Sm I I Sm S S Sm I I Sm S S Sm I I Sm S S Sm I I Sm S S Sm I I Sm S S Sm I I Sm S S Sm I I Sm S S Sm I Zn Y Zn Y Zn Y Zn Y Zn Y Zn Y Zn Y Zn Y Zn Y Zn Y Zn Y Zn Y Zn Y Zn Y Zn Y Zn Y Zn Y Zn Y", "substrate_atoms": 48, "positions_from_the_learned_potential_A": [[2.28, 3.95, 6.57], [-0.0, 2.63, 8.51], [2.28, 1.32, 9.23], [-0.0, 2.63, 11.24], [2.28, 1.32, 12.0], [0.0, 0.0, 14.0], [-0.0, 2.63, 17.32], [2.28, 1.32, 19.32], [0.0, 0.0, 20.08], [2.3, 1.3, 22.17], [2.27, 3.93, 22.74], [0.04, 2.62, 24.78], [4.56, 0.0, 6.57], [-2.28, 6.58, 8.51], [0.0, 5.26, 9.23], [-2.28, 6.58, 11.24], [-0.0, 5.26, 12.0], [-2.28, 3.95, 14.0], [-2.28, 6.58, 17.32], [-0.0, 5.26, 19.32], [-2.28, 3.95, 20.08], [-0.01, 5.26, 22.15], [0.02, 7.88, 22.74], [-2.36, 6.49, 24.88], [-2.28, 3.95, 6.57], [4.56, 2.63, 8.51], [6.84, 1.32, 9.23], [4.56, 2.63, 11.24], [6.84, 1.32, 12.0], [4.56, 0.0, 14.0], [4.56, 2.63, 17.32], [6.84, 1.32, 19.32], [4.56, 0.0, 20.08], [6.84, 1.33, 22.15], [6.79, 3.97, 22.74], [4.57, 2.72, 24.89], [-0.0, 0.0, 6.57], [2.28, 6.58, 8.51], [4.56, 5.26, 9.23], [2.28, 6.58, 11.24], [4.56, 5.26, 12.0], [2.28, 3.95, 14.0], [2.28, 6.58, 17.32], [4.56, 5.26, 19.32], [2.28, 3.95, 20.08], [4.52, 5.28, 22.13], [0.01, 0.0, 22.74], [2.24, 6.6, 24.79], [4.1, 7.23, 38.23], [7.14, 1.97, 37.5], [1.07, 1.97, 36.68], [4.1, 7.22, 35.5], [7.14, 1.97, 34.54], [1.06, 1.97, 33.55], [4.1, 7.23, 32.52], [7.14, 1.96, 31.54], [1.07, 1.97, 30.59], [4.12, 7.22, 29.55], [7.13, 1.97, 28.51], [1.01, 2.02, 27.71], [4.1, 1.97, 38.23], [2.58, 4.6, 37.5], [5.62, 4.6, 36.68], [4.1, 1.96, 35.5], [2.58, 4.6, 34.54], [5.61, 4.6, 33.55], [4.1, 1.97, 32.52], [2.57, 4.6, 31.54], [5.61, 4.59, 30.52], [4.1, 1.95, 29.55], [2.59, 4.59, 28.52], [5.59, 4.55, 27.55], [-0.45, 4.6, 38.23], [-1.97, 7.23, 37.5], [1.07, 7.23, 36.68], [-0.46, 4.59, 35.5], [-1.98, 7.23, 34.54], [1.06, 7.23, 33.55], [-0.45, 4.6, 32.53], [-1.98, 7.23, 31.55], [1.07, 7.23, 30.58], [-0.48, 4.61, 29.55], [-1.96, 7.25, 28.5], [1.13, 7.2, 27.69]], "relaxed_positions_A": [[2.28, 3.95, 6.57], [-0.0, 2.63, 8.51], [2.28, 1.32, 9.23], [0.0, 2.63, 11.24], [2.28, 1.32, 12.0], [0.0, 0.0, 14.0], [0.0, 2.63, 17.32], [2.28, 1.32, 19.32], [0.0, 0.0, 20.08], [2.31, 1.3, 22.21], [2.28, 3.93, 22.82], [0.02, 2.62, 24.91], [4.56, 0.0, 6.57], [-2.28, 6.58, 8.51], [0.0, 5.26, 9.23], [-2.28, 6.58, 11.24], [0.0, 5.26, 12.0], [-2.28, 3.95, 14.0], [-2.28, 6.58, 17.32], [0.0, 5.26, 19.32], [-2.28, 3.95, 20.08], [0.0, 5.24, 22.19], [0.02, 7.88, 22.82], [-2.36, 6.48, 24.99], [-2.28, 3.95, 6.57], [4.56, 2.63, 8.51], [6.84, 1.32, 9.23], [4.56, 2.63, 11.24], [6.84, 1.32, 12.0], [4.56, 0.0, 14.0], [4.56, 2.63, 17.32], [6.84, 1.32, 19.32], [4.56, 0.0, 20.08], [6.85, 1.32, 22.19], [6.79, 3.97, 22.82], [4.58, 2.72, 25.01], [-0.0, 0.0, 6.57], [2.28, 6.58, 8.51], [4.56, 5.26, 9.23], [2.28, 6.58, 11.24], [4.56, 5.26, 12.0], [2.28, 3.95, 14.0], [2.28, 6.58, 17.32], [4.56, 5.26, 19.32], [2.28, 3.95, 20.08], [4.53, 5.27, 22.17], [0.01, 0.0, 22.82], [2.26, 6.59, 24.92], [4.12, 7.25, 38.35], [7.16, 1.99, 37.62], [1.08, 1.99, 36.8], [4.11, 7.24, 35.62], [7.15, 1.99, 34.66], [1.07, 1.99, 33.67], [4.11, 7.23, 32.63], [7.14, 1.96, 31.63], [1.07, 1.98, 30.72], [4.13, 7.23, 29.69], [7.14, 1.99, 28.63], [1.03, 2.02, 27.81], [4.12, 1.99, 38.35], [2.6, 4.62, 37.62], [5.64, 4.62, 36.8], [4.11, 1.98, 35.62], [2.6, 4.62, 34.66], [5.63, 4.62, 33.67], [4.11, 1.98, 32.62], [2.58, 4.6, 31.63], [5.61, 4.58, 30.66], [4.1, 1.96, 29.68], [2.61, 4.61, 28.63], [5.61, 4.57, 27.69], [-0.44, 4.62, 38.35], [-1.96, 7.25, 37.62], [1.08, 7.25, 36.8], [-0.44, 4.61, 35.62], [-1.96, 7.25, 34.66], [1.07, 7.25, 33.67], [-0.46, 4.61, 32.63], [-1.97, 7.23, 31.64], [1.07, 7.24, 30.71], [-0.47, 4.62, 29.69], [-1.94, 7.29, 28.62], [1.13, 7.22, 27.79]], "largest_force_eV_per_A": 0.03}, "notes_on_the_results": {"warnings": ["The Fermi level has reached r²SCAN's own conduction band, whose carriers hold it back, so the barriers are less sure. The edges are read just behind the relaxed atoms."]}, "run_times": ["structure search with the learned potential PET-MAD and D3 (84 atoms): 103 s on 16 vCPUs (Intel Xeon).", "r²SCAN+rVV10 potentials and edges of a bulk crystal in our DFT code (6 atoms): 8 s on 16 vCPUs (AMD EPYC).", "HSE06 band edges of a bulk crystal in our DFT code (6 atoms): 45 s on 16 vCPUs (AMD EPYC).", "r²SCAN+rVV10 relaxation of a slab in our DFT code, 5 runs (36 to 84 atoms): 25 to 388 s each on 16 vCPUs (AMD EPYC, Intel Xeon).", "r²SCAN+rVV10 single point of a slab in our DFT code, 5 runs (36 to 84 atoms): 33 to 202 s each on 16 vCPUs (AMD EPYC, Intel Xeon)."]}